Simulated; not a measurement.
{"formula": "Ba3Sr2Ti5O15", "space_group": "C2/m", "property": "the electronic and static permittivities, Born charges and optical vibrations at Γ", "method": {"name": "the dielectric response, starting from the crystal as relaxed in HSEsol", "program": "our DFT code", "run_in": "HSEsol", "by_quantity": ["birefringence: HSEsol, of the electrons alone, at long wavelengths; in size", "refractive index: HSEsol, of the electrons alone, at long wavelengths"], "in_general": "Perturbation theory gives the electronic permittivity and, except in most magnets, the Born charges. Where it can't take the ground state's functional, another stands in. Harmonic vibrations give the ions' part. Against measurements, r²SCAN's electronic permittivity was typically 5% off (HSE06's 2%), at worst 31% high or 66% low, and the top frequency 3%. Across 120 crystals, r²SCAN's static permittivity was typically 4% off below 20, and 21% above. Our DFT code gives the electrons' response and force constants. A repeat uses VASP. Our own scripts take slopes where runs give only forces or Berry phases, impose symmetry and sum rules, find the modes, and apply Gonze and Lee's formulas.", "caveats": ["Our DFT code calculated the response to a field and the vibrations at Γ by perturbation theory in HSEsol, for the relaxed crystal. The force constants come from a coarser k-mesh than usual, and are corrected by the change that r²SCAN shows between the two. The field's k-mesh was a little too coarse. So the response is corrected by two thirds of the change that r²SCAN shows from that mesh to a converged one, since HSE06's electronic permittivity changed by about that share in our tests.", "Those differ slightly, which adds to the error of any difference between the runs, and can by itself fail a check.", "The real crystal has Ba and Sr at random. This is an ordered model of it, in a supercell of five formula units, which isn't cubic."]}, "caution": "Some of these results are doubtful; see the notes after them.", "structure": {"cell": {"a": 16.594, "b": 5.536, "c": 6.78, "beta": 105.8}, "sites": [["Ba", "2a", 0, 0, 0], ["Ba", "4i", 0.4001, 0, 0.6014], ["Sr", "4i", 0.1997, 0, 0.8006], ["Ti", "2c", 0, 0, 0.5], ["Ti", "4i", 0.201, 0, 0.2998], ["Ti", "4i", 0.398, 0, 0.0996], ["O", "2b", 0, 0.5, 0], ["O", "4f", 0.25, 0.25, 0.5], ["O", "4i", 0.1005, 0, 0.3997], ["O", "4i", 0.2994, 0, 0.1989], ["O", "8j", 0.0522, 0.2476, 0.7002], ["O", "8j", 0.1531, 0.2503, 0.0973]], "relaxed_in": "HSEsol", "starting_structure": "a guess, made by putting Sr on some of the Ba sites of a supercell of BaTiO3"}, "values": {"electronic_permittivity": 5.33, "static_permittivity": null, "refractive_index": 2.308, "birefringence": 0.003, "lowest_optical_vibration_at_Γ_in_cm⁻¹": -150, "highest_vibration_at_Γ_without_the_longitudinal_shift_in_cm⁻¹": 808, "highest_vibration_at_Γ_with_the_longitudinal_shift_in_cm⁻¹": 808}, "notes_on_the_results": {"notes": ["Our DFT code calculated the response to a field and the vibrations at Γ by perturbation theory in HSEsol, for the relaxed crystal. The force constants come from a coarser k-mesh than usual, and are corrected by the change that r²SCAN shows between the two. The field's k-mesh was a little too coarse. So the response is corrected by two thirds of the change that r²SCAN shows from that mesh to a converged one, since HSE06's electronic permittivity changed by about that share in our tests. Uncorrected, its mean is 5.26.", "Electronic permittivity ε∞, with the ions held: 5.33 along b, and from 5.32 to 5.34 in the plane of a and c, with a mean of 5.33. Well below the gap and above the vibrations, the mean gives a refractive index of 2.308, and the birefringence is 0.003.", "Born charges in e, as means over directions, with their range over an element's sites: Ba +2.74, Sr +2.56, Ti +6.87 to +6.95, O −3.22 to −3.18.", "The static permittivity is too unsure to count as a result. A vibration at Γ is imaginary, at 150i cm⁻¹, so in HSEsol the crystal would distort, unless zero-point motion or heat holds it. The ions' response holds only at a minimum. Moving the atoms along the vibration at 150i cm⁻¹ would lower the space group to Cm. From the electrons and the real vibrations alone, the static permittivity would be 7.85 along b, and from 7.87 to 8.18 in the plane of a and c, with a mean of 7.97.", "Optical vibrations at Γ, without the longitudinal shift, run from 150i to 808 cm⁻¹, and number 72. Other imaginary ones lie at 149i and 147i cm⁻¹. The lowest one's kinetic energy is 57% O and 42% Ti, and the highest one's 97% O. With the field that a long polar wave brings, the polar vibrations reach 807 cm⁻¹ at most, so the highest frequency is still the 808 of one that isn't polar.", "By site, the lowest vibration's kinetic energy is 17% Ti2, 16% Ti3, 13% O6, 11% O5 and 10% O3."], "on_the_method": {"caveats": ["The static permittivity is too unsure to count as a result. A vibration at Γ is imaginary, at 150i cm⁻¹, so in HSEsol the crystal would distort, unless zero-point motion or heat holds it.", "Other imaginary ones lie at 149i and 147i cm⁻¹."]}}, "run_times": {"this_calculation": ["Our DFT code, HSEsol DFPT Γ-point phonons with their ground state (25 atoms, 15 k-points): 58 min on 16 vCPUs (AMD EPYC).", "Our DFT code, r²SCAN DFPT Γ-point phonons with their ground state, 2 runs (25 atoms): 28 s (15 k-points) and 97 s (60 k-points) on 16 vCPUs.", "Our DFT code, HSEsol single point (25 atoms, 16 k-points): 63 s on 16 vCPUs (AMD EPYC).", "Our DFT code, HSEsol DFPT permittivity and Born charges with their ground state (25 atoms, 16 k-points): 12 min on 16 vCPUs (AMD EPYC).", "Our DFT code, r²SCAN DFPT permittivity and Born charges with their ground state (25 atoms, 16 k-points): 66 s on 16 vCPUs (AMD EPYC).", "Our DFT code, r²SCAN DFPT permittivity and Born charges with their ground state (25 atoms, 60 k-points, further k-points of its own for the field's response): 60 s on 16 vCPUs (AMD EPYC).", "Together these used 20 vCPU-hours."]}}